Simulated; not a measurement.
{"material": "amorphous Si₉₂Ta₈ oxynitride with 38% N", "family": "silicate, aluminate and oxynitride glasses", "design": {"Al": 0, "Mg": 0, "Sr": 0, "La": 0, "Y": 0, "Sc": 0, "Ta": 8, "Ti": 0, "nitrogen": 38}, "nominal_atomic_percent": {"Si": 33.9, "Ta": 2.95, "O": 39.16, "N": 24.0}, "method": "One small cell of this glass, which a learned potential quenched from the melt. r²SCAN in the DFT code relaxed the atoms without spin, in a cell whose volume the potential had set, and HSE06 was run on the result. A gap lies between a cell's highest filled and lowest empty levels at Γ, so tail and defect states count. The formation energy is from the elements' crystals and O₂ and N₂ molecules, with no correction. The quench is many orders of magnitude faster than any real melt's, and the glass has no hydrogen or pores, so a deposited film may be denser or lighter. This composition may crystallise, unmix or lose nitrogen when it is really melted.", "check_against_measurements": "None of these values has been checked against measurements.", "atoms_in_the_cell": {"N": 19, "O": 31, "Si": 26, "Ta": 3}, "shows_crystalline_order": false, "formation_energy_ev_per_atom": -2.088, "r2scan_gap_ev": 2.155, "hse06_gap_ev": 3.13, "relaxation": {"converged": true, "steps": 8, "energy_change_ev": -0.171, "largest_force_left_ev_per_angstrom": 0.022}, "structure_from_the_learned_potential": {"cubic_cell_side_angstrom": 10.097, "positions_angstrom": {"N": [[9.635, 7.914, 0.694], [1.249, 3.784, 4.006], [7.64, 0.227, 5.213], [4.875, 7.343, 9.391], [9.286, 3.393, 9.155], [4.646, 7.641, 2.234], [7.235, 9.27, 2.513], [2.222, 8.516, 3.867], [7.25, 8.651, 9.523], [6.757, 5.999, 7.143], [2.08, 4.061, 9.269], [3.195, 2.929, 1.73], [9.943, 9.427, 3.85], [9.271, 6.961, 8.021], [0.087, 5.574, 0.414], [2.425, 6.966, 1.401], [5.713, 8.984, 7.052], [5.286, 9.021, 4.515], [1.972, 1.184, 2.961]], "O": [[6.452, 3.805, 8.913], [6.281, 2.946, 3.287], [7.511, 3.213, 1.052], [9.109, 2.577, 5.368], [6.436, 5.149, 4.693], [4.312, 5.138, 0.476], [8.074, 1.517, 7.56], [3.11, 0.526, 7.768], [4.104, 4.988, 7.831], [8.486, 1.428, 2.83], [0.31, 6.754, 3.015], [8.778, 3.966, 3.171], [4.638, 0.348, 2.311], [1.817, 6.474, 7.948], [5.127, 0.04, 9.318], [2.863, 0.575, 0.379], [0.613, 3.095, 1.33], [0.594, 1.435, 7.871], [2.124, 4.52, 6.309], [2.989, 5.938, 3.968], [4.203, 2.522, 9.386], [7.686, 5.677, 9.891], [7.569, 7.592, 5.221], [9.057, 0.771, 9.911], [8.976, 5.228, 5.391], [3.501, 7.443, 6.22], [1.085, 8.938, 7.591], [0.531, 7.308, 5.668], [1.909, 0.368, 5.611], [4.126, 3.737, 4.743], [6.429, 2.689, 5.82]], "Si": [[9.098, 6.633, 9.603], [5.492, 9.083, 2.793], [5.763, 3.673, 4.668], [7.784, 3.992, 9.779], [3.309, 1.167, 1.857], [4.073, 6.844, 0.732], [5.756, 8.726, 8.782], [0.7, 6.804, 1.398], [2.668, 4.536, 4.768], [1.462, 10.085, 4.001], [7.792, 1.78, 5.985], [9.263, 1.758, 8.63], [6.683, 8.919, 5.61], [0.558, 7.851, 4.176], [1.538, 0.318, 7.246], [8.33, 0.001, 3.641], [0.588, 7.368, 7.32], [7.505, 5.982, 5.657], [2.482, 5.01, 7.83], [3.46, 3.692, 0.202], [3.094, 7.269, 3.01], [9.612, 3.947, 4.569], [0.545, 4.02, 10.062], [7.753, 2.874, 2.589], [3.838, 0.957, 9.221], [1.639, 2.871, 2.574]], "Ta": [[4.004, 9.049, 5.986], [8.308, 9.328, 0.692], [5.742, 5.581, 8.552]]}}, "structure_relaxed_by_dft": {"cubic_cell_side_angstrom": 10.097, "positions_angstrom": {"N": [[9.614, 7.892, 0.673], [1.247, 3.825, 3.993], [7.632, 0.252, 5.197], [4.889, 7.326, 9.378], [9.305, 3.391, 9.145], [4.644, 7.629, 2.22], [7.239, 9.291, 2.487], [2.25, 8.523, 3.871], [7.248, 8.654, 9.52], [6.708, 6.016, 7.125], [2.083, 4.055, 9.281], [3.196, 2.926, 1.732], [9.959, 9.439, 3.87], [9.25, 6.933, 8.024], [0.09, 5.557, 0.418], [2.419, 6.937, 1.412], [5.69, 9.027, 7.04], [5.293, 9.012, 4.516], [1.978, 1.201, 2.983]], "O": [[6.487, 3.774, 8.862], [6.292, 2.945, 3.287], [7.514, 3.182, 1.038], [9.111, 2.598, 5.348], [6.431, 5.168, 4.677], [4.316, 5.126, 0.476], [8.079, 1.537, 7.54], [3.11, 0.479, 7.802], [4.092, 4.972, 7.819], [8.513, 1.442, 2.832], [0.313, 6.771, 3.025], [8.769, 3.99, 3.16], [4.62, 0.317, 2.333], [1.791, 6.454, 7.975], [5.126, 0.025, 9.355], [2.859, 0.569, 0.402], [0.618, 3.089, 1.341], [0.605, 1.452, 7.81], [2.112, 4.519, 6.311], [2.999, 5.961, 3.997], [4.213, 2.498, 9.42], [7.678, 5.662, 9.885], [7.566, 7.611, 5.236], [9.102, 0.761, 9.868], [8.959, 5.23, 5.392], [3.431, 7.531, 6.317], [1.032, 8.936, 7.638], [0.54, 7.31, 5.686], [1.987, 0.287, 5.638], [4.126, 3.732, 4.727], [6.44, 2.73, 5.82]], "Si": [[9.091, 6.61, 9.609], [5.513, 9.054, 2.797], [5.77, 3.686, 4.652], [7.79, 3.979, 9.764], [3.315, 1.165, 1.872], [4.077, 6.832, 0.711], [5.739, 8.719, 8.771], [0.686, 6.803, 1.392], [2.676, 4.548, 4.78], [1.479, 10.075, 4.0], [7.79, 1.808, 5.97], [9.282, 1.756, 8.602], [6.666, 8.945, 5.616], [0.576, 7.852, 4.195], [1.542, 0.285, 7.267], [8.321, 0.012, 3.626], [0.565, 7.358, 7.348], [7.494, 5.997, 5.646], [2.483, 5.012, 7.834], [3.471, 3.694, 0.196], [3.105, 7.271, 2.999], [9.603, 3.972, 4.549], [0.543, 4.006, 10.071], [7.756, 2.88, 2.58], [3.835, 0.936, 9.249], [1.649, 2.883, 2.576]], "Ta": [[3.959, 9.11, 5.954], [8.321, 9.327, 0.664], [5.744, 5.558, 8.543]]}}, "run_times": ["a learned potential's quench at 7 K/ps in LAMMPS, 4 melts to a run, 4 runs (399 to 402 atoms): 3,895 to 3,968 s each on 4 vCPUs (AMD EPYC).", "a learned potential's quench of 6 small cells in LAMMPS (76 atoms): 192 s on 4 vCPUs (AMD EPYC).", "r²SCAN relaxation, 6 runs (76 to 81 atoms): 36 to 64 s each on 16 vCPUs (Intel Xeon).", "r²SCAN single point, 6 runs (76 to 81 atoms): 7 to 17 s each on 16 vCPUs (Intel Xeon).", "HSE06 single point, 6 runs (76 to 81 atoms): 17 to 34 s each on 16 vCPUs (Intel Xeon)."]}